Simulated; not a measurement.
{"formula": "LaAg(SO4)2", "space_group": "P-1", "property": "orbital make-up of the electronic states", "method": {"name": "r²SCAN, with Löwdin's projections of the states", "program": "our DFT code", "known_error": "In our tests on 61 crystals, our DFT code and VASP agreed within 0.05 eV on a centre and 1 point on a share nine times in ten, but another choice of orbitals often changes a share by 10 to 60% of itself, and typically moves a centre by 0.1 eV, or by 0.3 for an early metal's d and 0.7 for a metal's p."}, "notes": ["Our DFT code projects the states on free atoms' orbitals, made orthogonal by Löwdin's method, and our own script averages over energy, so counts and shares are approximate.", "A shell's centre is the mean energy of the middle 80% of its filled states, over all its element's atoms, and its marks are the means around their 10% and 90% points. Its count includes its share of the bonds, so a formally empty shell has one too.", "What a shell has below the lowest energy that is counted, as in the 2s bands of N, O and F, is left out, so its count can be short.", "Energies are from the valence-band top, and states are counted down to −12 eV. A shell may have gaps between its marks, so its centre is a mean and needn't be a level. Weight in a distant band can pull a mark far out, and the centre too.", "The shares of the highest filled and the lowest empty state are means over any states that are degenerate with them. Those within 0.3 eV can differ, since a flatter band nearby can outweigh that state.", "The rest of the states lies in shells that aren't named, such as most elements' outer s, or in no orbital, as between the atoms. Most metals' empty p shells aren't projected on, so their neighbours' counts and shares take in part of that weight.", "The d shell of La is wide enough to take in part of the neighbours' states, so its weight in the filled states can be too high.", "The f shell of La is empty in the free atom, so its count is mixed in from other states, and its weight in the filled states depends much on the projection.", "r²SCAN puts the empty f levels of La too low, so their share of the lowest empty states can be too high.", "The remaining notes are on the crystal's structure and ground state.", "r²SCAN puts Cu's and Ag's filled d levels too high, so such a compound's gap is typically 0.8 to 1.5 eV too narrow, and can close."], "values": {"filled_shells": {"Ag 4d": {"electrons_per_atom": 10.0, "centre_eV": -0.56, "lower_mark_eV": -2.2, "upper_mark_eV": -0.1}, "La 5d": {"electrons_per_atom": 1.1, "centre_eV": -4.87, "lower_mark_eV": -8.5, "upper_mark_eV": -1.8}, "La 4f": {"electrons_per_atom": 0.2, "centre_eV": -3.31, "lower_mark_eV": -7.3, "upper_mark_eV": -1.2}, "S 3p": {"electrons_per_atom": 1.2, "centre_eV": -7.07, "lower_mark_eV": -7.5, "upper_mark_eV": -5.2}, "O 2p": {"electrons_per_atom": 4.8, "centre_eV": -3.79, "lower_mark_eV": -7.5, "upper_mark_eV": -1.3}}, "shares_within_0.3_eV_of_the_valence_band_top_percent": {"Ag 4d": 76, "O 2p": 22, "the rest": 2}, "shares_within_0.3_eV_of_the_conduction_band_bottom_percent": {"La 4f": 97, "La 5d": 1, "O 2p": 1, "the rest": 1}, "shares_of_the_highest_filled_state_percent": {"Ag 4d": 71, "O 2p": 27, "the rest": 1}, "shares_of_the_lowest_empty_state_percent": {"La 4f": 97, "La 5d": 1, "O 2p": 1, "the rest": 1}}, "structure": {"cell": {"a": 6.503, "b": 6.774, "c": 7.147, "alpha": 87.03, "beta": 88.68, "gamma": 78.06}, "sites": [["Ag", "2i", 0.0825, 0.2183, 0.1524], ["La", "2i", 0.3773, 0.2709, 0.6773], ["S", "2i", 0.1229, 0.7016, 0.3374], ["S", "2i", 0.4011, 0.798, 0.8208], ["O", "2i", 0.013, 0.6207, 0.1882], ["O", "2i", 0.0375, 0.2319, 0.5164], ["O", "2i", 0.226, 0.866, 0.2658], ["O", "2i", 0.2378, 0.9771, 0.8641], ["O", "2i", 0.3002, 0.5427, 0.4126], ["O", "2i", 0.3032, 0.6243, 0.7946], ["O", "2i", 0.4395, 0.253, 0.0311], ["O", "2i", 0.4953, 0.1404, 0.3561]], "relaxed_in": "r²SCAN", "starting_structure": "a guess, made by putting other elements into another crystal's structure, and relaxing or resizing it with learned potentials"}, "ground_state": {"method": "r²SCAN", "program": "our DFT code", "energy_above_hull_meV_per_atom": 0, "magnetic_order": "none"}, "run_times": {"this_property": ["Our DFT code, r²SCAN single point with density of states (24 atoms, 4×4×4 k-mesh, 648-point k-mesh for the density of states): 72 s on 16 vCPUs (AMD EPYC)."]}}